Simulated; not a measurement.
{"formula": "GaTi2V2Se8", "space_group": "Imm2", "property": "effective masses", "method": {"name": "r²SCAN without spin–orbit coupling or phonons, as the bare bands' conductivity masses, averaged over each edge's carriers at 300 K", "program": "The DFT code and BoltzTraP2 26.3.1", "known_error": "We have no test on magnets or on bands as narrow as its holes', whose masses depend strongly on the functional, and whose real carriers often hop as small polarons."}, "notes": ["A carrier's mass is the harmonic mean over directions.", "The distance to the next band is the least at one k-point, among the states within 0.1 eV of the edge.", "The masses are averaged over magnetic domains.", "The moments are held in their order, which a real crystal may have lost at 300 K. Another order, even of nearly the same energy, can halve or double a heavy mass.", "The remaining notes are on the crystal's structure and ground state.", "r²SCAN can choose the wrong magnetic order, or give one to a crystal that really has none."], "caution": "Some of these results are doubtful; see the notes after them.", "structure": {"cell": {"a": 7.324, "b": 7.381, "c": 10.476}, "sites": [["Ga", "2a", 0, 0, 0], ["Ti", "4d", 0, 0.2256, 0.3869], ["V", "4c", 0.2158, 0, 0.6044], ["Se", "4c", 0.2477, 0, 0.3639], ["Se", "4c", 0.2613, 0, 0.8563], ["Se", "4d", 0, 0.2604, 0.6186], ["Se", "4d", 0, 0.2759, 0.127]], "relaxed_in": "r²SCAN", "starting_structure": "a guess, made by putting other elements into another crystal's structure, and relaxing or resizing it with learned potentials"}, "values": {"electron_mass_mₑ": 0.95, "electron_masses_by_direction_mₑ": {"along a": 0.73, "along b": 0.8, "along c": 1.8}, "electron_density_of_states_mass_mₑ": 0.91, "effective_density_of_conduction_states_at_300_K_per_cm3": 2.2e+19, "distance_to_the_next_conduction_band_of_its_spin_eV": 0.23, "hole_mass_mₑ": 4.4, "hole_masses_by_direction_mₑ": {"along a": 3.9, "along c": 4.3, "along b": 5.0}, "hole_density_of_states_mass_mₑ": 5.0, "effective_density_of_valence_states_at_300_K_per_cm3": 2.8e+20, "distance_to_the_next_valence_band_of_its_spin_eV": 0.17}, "ground_state": {"method": "r²SCAN", "program": "dft", "energy_above_hull_meV_per_atom": 0, "magnetic_order": "antiferromagnetic"}, "notes_on_the_results": {"notes": ["The gap of these bands, 0.21 eV, is well under HSE06's, 0.93, but HSE06 can overstate the gaps of such compounds, so either may be the nearer.", "The real crystal may be a metal, without these band edges.", "The magnetic cell is twice as large as the crystal's primitive cell. That folds the bands, so the next band can be the same one, brought from another wavevector.", "The remaining notes are on the crystal's structure and ground state.", "Calculated moments can open a gap as narrow as this crystal's in one that is really a metal, as r²SCAN's do in TaSe₂, though a real gap may also be wider."]}, "run_times": {"this_property": ["r²SCAN single point with band energies, 6 runs (26 atoms, 192 k-points, spin-polarised): from 67 s (bands at 1 k-point) to 8.6 min (bands at 320 k-points) on 16 vCPUs, summing to 32 min.", "BoltzTraP2, band interpolation and Boltzmann transport (26 atoms, 10 bands, 496 irreducible k-points): 5 s on 4 vCPUs (AMD EPYC).", "Together these used 8.6 vCPU-hours."]}}